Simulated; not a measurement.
{"material": "P-3c1 Mg₄Nb₂O₉(0001) on P6₃mc AlN(10-10)", "family": "junctions of semiconductors and insulators", "design": {"substrate": "AlN", "film": "Mg4Nb2O9", "fit": 1}, "method": "One abrupt interface between two stoichiometric slabs in vacuum, at 0 K, with the film strained to the substrate. Indices are on the axes of each space group's standard setting. Each crystal was relaxed beforehand in r²SCAN+rVV10 in VASP. The learned potential PET-MAD ranked its faces and endings, and with D3 chose the arrangement, and but for magnetic metals and some other magnets set the film's thinning and inner displacements and each slab's far face, which DFT holds as they are. r²SCAN+rVV10 in our DFT code (PAW, 480 eV, dipole correction) relaxed up to 6 Å on each side of the interface, and the same atoms of each slab alone, for up to three pairs of endings. The values are those of the pair with the highest work of separation less the cost of its two cuts, which is the potential's less what the bare slabs gain in DFT. Band edges are those of the unstrained bulk crystals in HSE06, plus any spin–orbit shift from r²SCAN in VASP, lined up by the atoms' potentials in each slab's middle, and followed to the interface along any field there.", "check_against_measurements": {"summary": "The valence offsets were compared with published measurements on 103 pairs, whatever face was measured, and the conduction offsets on 40, many of them derived from measured gaps. They were 0.91 and 0.93 eV off (root mean square). Half of the valence offsets were within 0.38 eV, but 19 missed by over 1 eV, and the worst by 3.9 eV. Sorted afterwards, those with a face that is said to be made neutral by a partly filled plane, or with a warning of a field, did no better than predicting no change, and those with a gap of over 6 eV were about 1.2 eV off. The work and the dipole are unchecked. About a fifth of the library was added after this comparison: most of its magnets, ordered alloys and semimetals, every crystal of over 24 atoms, and those with Pr, Nd or a noble gas.", "properties": {"valence offset": {"bar": "missed, with a mean error in a change of 0.92 eV, against a bar of 0.35 and 1.76 for predicting no change", "least_change_taken_as_resolved": "0.95 eV"}, "conduction offset": {"bar": "missed, with a mean error in a change of 0.70 eV, against a bar of 0.35 and 1.42 for predicting no change", "least_change_taken_as_resolved": "0.95 eV"}}}, "warnings": ["Only those faces of Mg₄Nb₂O₉ that have small cells were tried, so it may have one of lower energy.", "Nothing tests how far the two crystals would react in time, or whether this interface could be grown. Other faces, endings or oxygen contents can give very different values."], "substrate": {"formula": "AlN", "space_group": "P6_3mc", "lattice_lengths_A": [3.102, 3.102, 4.972], "face": "(10-10)", "cells_in_the_ending": 1, "outer_planes_before_relaxing": "AlN, AlN at 0.9 Å, AlN at 2.7 Å", "on_the_relaxed_bare_face": "each element's outermost atom lies at a depth of 0.0 Å for N and 0.2 Å for Al", "hse06_gap_eV": 5.64, "r2scan_rvv10_gap_without_spin_orbit_coupling_eV": 4.88, "spin_orbit_coupling_included": false, "bare_ionisation_energy_eV": 6.85, "bare_electron_affinity_eV": 1.21}, "film": {"formula": "Mg4Nb2O9", "space_group": "P-3c1", "lattice_lengths_A": [5.138, 5.138, 13.939], "face": "(0001)", "cells_in_the_ending": 1, "outer_planes_before_relaxing": "Mg, O₃ at 0.9 Å, Nb at 1.7 Å, Mg at 2.4 Å", "on_the_relaxed_bare_face": "each element's outermost atom lies at a depth of 0.0 Å for Mg, 0.3 Å for O and 1.1 Å for Nb", "note": "The lattice lengths are the unstrained crystal's, and the bare levels the strained film's.", "hse06_gap_eV": 5.25, "r2scan_rvv10_gap_without_spin_orbit_coupling_eV": 4.14, "spin_orbit_coupling_included": true, "bare_ionisation_energy_eV": 6.59, "bare_electron_affinity_eV": 1.35}, "fit": "2 cells of Mg₄Nb₂O₉(0001) on 3 of AlN(10-10), with [11-20] along [0001], in 46.3 Å² and 174 atoms; the film is strained by +4.6% and −3.2% in the plane and −0.2% along its normal", "values": {"valence_offset_eV": -1.97, "conduction_offset_eV": -2.37, "work_of_separation_J_per_m2": 1.99, "shortest_distance_across_A": 1.86, "interface_dipole_eV": -2.23, "alignment": "staggered (type II), with the lower conduction edge in Mg₄Nb₂O₉ and the higher valence edge in AlN"}, "standard_errors": {}, "definitions": {"valence_offset_eV": "The film's valence edge less the substrate's.", "conduction_offset_eV": "The film's conduction edge less the substrate's.", "work_of_separation_J_per_m2": "The energy to part the interface into two relaxed slabs, with the film still strained.", "shortest_distance_across_A": "The shortest distance between an atom of the substrate and one of the film.", "interface_dipole_eV": "How far joining raises the film's levels against the substrate's, from where a common vacuum level puts them."}, "search": ["the learned potential PET-MAD, with D3's dispersion, relaxed 32 placings, and has a work of separation of 2.12 J/m² for this one", "AlN ends, before relaxing and in one cell of its face, in AlN, AlN at 0.9 Å, AlN at 2.7 Å", "Mg₄Nb₂O₉ ends, before relaxing and in one cell of its face, in Mg, O₃ at 0.9 Å, Nb at 1.7 Å, Mg at 2.4 Å"], "other_endings": [], "bonding": "shortest distance across 1.86 Å (O–Al, the film's atom first); contacts within 1.17 times their covalent radii and 0.7 Å of both atoms' shortest: O–Al 6.5 per nm² at 1.86–1.96 Å, Mg–N 8.6 per nm² at 1.97–2.37 Å, Mg–Al 4.3 per nm² at 2.44–2.62 Å", "structure": {"cell_A": [[0.0, 4.972, 0.0], [-9.305, 0.0, 0.0], [0.0, 0.0, 51.2]], "symbols": "Al N Al N Al N Al N Al N Al N Al N Al N Al N Al N Al N Al N Al N Al N Al N Al N Al N Al N Al N Al N Al N Al N Al N Al N Al N Al N Al N Al N Al N Al N Al N Al N Al N Al N Al N Al N Al N Al N Al N Al N Al N Al N Mg O O O Nb Mg O O O Mg Nb O O O Mg Mg O O O Nb Mg O O O Mg Nb O O O Mg Mg O O O Nb Mg O O O Mg Nb O O O Mg Mg O O O Nb Mg O O O Mg Nb O O O Mg Mg O O O Nb Mg O O O Mg Nb O O O Mg Mg O O O Nb Mg O O O Mg Nb O O O Mg", "substrate_atoms": 84, "positions_from_the_learned_potential_A": [[-3.1, 4.84, 6.76], [-3.1, 3.09, 6.57], [-4.65, 2.5, 7.33], [-4.65, 0.6, 7.4], [-4.65, 4.95, 9.24], [-4.65, 3.06, 9.21], [-6.2, 2.49, 10.09], [-6.2, 0.59, 10.09], [-3.1, 4.96, 11.89], [-3.1, 3.07, 11.89], [-4.65, 2.48, 12.78], [-4.65, 0.58, 12.78], [-4.65, 4.96, 14.57], [-4.65, 3.07, 14.57], [-6.2, 2.48, 15.47], [-6.2, 0.58, 15.47], [-3.1, 4.96, 17.26], [-3.1, 3.07, 17.26], [-4.65, 2.48, 18.15], [-4.65, 0.58, 18.15], [-4.63, 4.96, 19.92], [-4.65, 3.07, 19.95], [-6.2, 2.48, 20.84], [-6.21, 0.6, 20.72], [-3.13, 4.95, 22.66], [-3.13, 3.06, 22.65], [-4.62, 2.3, 23.52], [-4.73, 0.5, 23.42], [-0.0, 4.84, 6.76], [-0.0, 3.09, 6.57], [-1.55, 2.5, 7.33], [-1.55, 0.6, 7.4], [-1.55, 4.95, 9.24], [-1.55, 3.06, 9.21], [-3.1, 2.49, 10.09], [-3.1, 0.59, 10.09], [-0.0, 4.96, 11.89], [-0.0, 3.07, 11.89], [-1.55, 2.48, 12.78], [-1.55, 0.58, 12.78], [-1.55, 4.96, 14.57], [-1.55, 3.07, 14.57], [-3.1, 2.48, 15.47], [-3.1, 0.58, 15.47], [-0.0, 4.96, 17.26], [-0.0, 3.07, 17.26], [-1.55, 2.48, 18.15], [-1.55, 0.58, 18.15], [-1.55, 4.96, 19.96], [-1.55, 3.06, 19.96], [-3.1, 2.46, 20.84], [-3.1, 0.57, 20.83], [-9.27, 4.96, 22.68], [-9.29, 3.06, 22.67], [-1.57, 2.5, 23.44], [-1.55, 0.63, 23.44], [-6.21, 4.84, 6.76], [-6.2, 3.09, 6.57], [-7.75, 2.5, 7.33], [-7.76, 0.6, 7.4], [-7.76, 4.95, 9.24], [-7.76, 3.06, 9.21], [-0.0, 2.49, 10.09], [-0.0, 0.59, 10.09], [-6.2, 4.96, 11.89], [-6.2, 3.07, 11.89], [-7.75, 2.48, 12.78], [-7.75, 0.58, 12.78], [-7.75, 4.96, 14.57], [-7.75, 3.07, 14.57], [-9.3, 2.48, 15.47], [-9.3, 0.58, 15.47], [-6.2, 4.96, 17.26], [-6.2, 3.07, 17.26], [-7.75, 2.48, 18.15], [-7.75, 0.58, 18.15], [-7.78, 4.96, 19.92], [-7.75, 3.07, 19.96], [-0.0, 2.46, 20.85], [-9.3, 0.57, 20.84], [-6.21, 0.03, 22.45], [-6.19, 3.06, 22.72], [-7.77, 2.33, 23.5], [-7.68, 0.51, 23.45], [-4.75, 1.15, 44.63], [-6.39, 0.31, 44.29], [-7.7, 2.88, 44.32], [-4.74, 3.01, 44.33], [-7.85, 1.2, 43.51], [-6.23, 3.72, 42.94], [-4.49, 4.45, 42.03], [-6.48, 1.95, 42.0], [-7.82, 4.71, 42.0], [-4.75, 1.25, 41.15], [-7.76, 1.21, 40.5], [-4.6, 2.8, 39.7], [-3.27, 0.42, 39.68], [-6.16, 0.52, 39.7], [-6.24, 3.7, 38.75], [-4.67, 1.25, 38.29], [-6.31, 2.16, 37.34], [-7.64, 4.54, 37.36], [-4.74, 4.44, 37.34], [-7.81, 1.26, 36.55], [-6.18, 3.7, 35.85], [-6.47, 0.52, 35.03], [-4.44, 3.0, 35.05], [-7.77, 2.72, 35.04], [-4.72, 1.21, 34.23], [-7.75, 1.26, 33.53], [-4.6, 4.65, 32.75], [-3.27, 2.06, 32.72], [-6.16, 1.95, 32.74], [-6.24, 3.74, 31.79], [-4.67, 1.22, 31.33], [-6.3, 0.31, 30.38], [-7.64, 2.9, 30.4], [-4.74, 3.01, 30.38], [-7.79, 1.2, 29.6], [-6.2, 3.73, 28.95], [-4.46, 4.27, 28.09], [-6.48, 2.01, 28.08], [-7.74, 4.74, 28.2], [-4.73, 1.1, 27.34], [-7.7, 1.31, 26.54], [-4.6, 2.9, 25.32], [-3.27, 0.31, 26.0], [-6.14, 0.44, 26.17], [-6.15, 4.22, 24.76], [-0.1, 3.63, 44.63], [-1.74, 2.8, 44.29], [-3.05, 0.39, 44.32], [-0.09, 0.52, 44.33], [-3.19, 3.69, 43.51], [-1.58, 1.23, 42.94], [-9.14, 1.97, 42.03], [-1.82, 4.44, 42.0], [-3.17, 2.23, 42.0], [-0.1, 3.74, 41.15], [-3.1, 3.7, 40.5], [-9.26, 0.31, 39.7], [-7.92, 2.9, 39.68], [-1.51, 3.0, 39.7], [-1.59, 1.21, 38.75], [-0.02, 3.74, 38.29], [-1.65, 4.65, 37.34], [-2.99, 2.06, 37.36], [-0.09, 1.95, 37.34], [-3.15, 3.75, 36.55], [-1.53, 1.22, 35.85], [-1.81, 3.01, 35.03], [-9.1, 0.51, 35.05], [-3.12, 0.23, 35.04], [-0.07, 3.7, 34.23], [-3.1, 3.75, 33.53], [-9.26, 2.16, 32.75], [-7.92, 4.54, 32.72], [-1.51, 4.44, 32.74], [-1.59, 1.26, 31.79], [-0.02, 3.7, 31.33], [-1.65, 2.8, 30.38], [-2.99, 0.41, 30.4], [-0.09, 0.52, 30.38], [-3.15, 3.71, 29.57], [-1.51, 1.24, 28.9], [-9.09, 2.0, 28.04], [-1.82, 4.38, 28.05], [-3.12, 2.17, 28.0], [-0.02, 3.85, 27.5], [-3.2, 3.53, 26.47], [-9.13, 0.21, 26.06], [-7.64, 2.77, 25.29], [-1.76, 2.83, 25.35], [-1.51, 0.77, 25.41]], "relaxed_positions_A": [[-3.1, 4.84, 6.76], [-3.1, 3.09, 6.57], [-4.65, 2.5, 7.33], [-4.65, 0.6, 7.4], [-4.65, 4.95, 9.24], [-4.65, 3.06, 9.21], [-6.2, 2.49, 10.09], [-6.2, 0.59, 10.09], [-3.1, 4.96, 11.89], [-3.1, 3.07, 11.89], [-4.65, 2.48, 12.78], [-4.65, 0.58, 12.78], [-4.65, 4.96, 14.57], [-4.65, 3.07, 14.57], [-6.2, 2.48, 15.47], [-6.2, 0.58, 15.47], [-3.1, 4.96, 17.26], [-3.1, 3.07, 17.26], [-4.65, 2.48, 18.15], [-4.65, 0.58, 18.15], [-4.63, 4.96, 19.93], [-4.65, 3.07, 19.96], [-6.2, 2.49, 20.85], [-6.2, 0.6, 20.73], [-3.13, 4.96, 22.67], [-3.13, 3.05, 22.66], [-4.62, 2.3, 23.53], [-4.73, 0.5, 23.45], [-0.0, 4.84, 6.76], [-0.0, 3.09, 6.57], [-1.55, 2.5, 7.33], [-1.55, 0.6, 7.4], [-1.55, 4.95, 9.24], [-1.55, 3.06, 9.21], [-3.1, 2.49, 10.09], [-3.1, 0.59, 10.09], [0.0, 4.96, 11.89], [0.0, 3.07, 11.89], [-1.55, 2.48, 12.78], [-1.55, 0.58, 12.78], [-1.55, 4.96, 14.57], [-1.55, 3.07, 14.57], [-3.1, 2.48, 15.47], [-3.1, 0.58, 15.47], [0.0, 4.96, 17.26], [0.0, 3.07, 17.26], [-1.55, 2.48, 18.15], [-1.55, 0.58, 18.15], [-1.55, 4.96, 19.96], [-1.55, 3.06, 19.96], [-3.1, 2.46, 20.85], [-3.1, 0.57, 20.84], [-9.27, 4.96, 22.69], [-9.29, 3.06, 22.68], [-1.57, 2.49, 23.45], [-1.55, 0.63, 23.45], [-6.21, 4.84, 6.76], [-6.2, 3.09, 6.57], [-7.75, 2.5, 7.33], [-7.76, 0.6, 7.4], [-7.76, 4.95, 9.24], [-7.76, 3.06, 9.21], [-0.0, 2.49, 10.09], [-0.0, 0.59, 10.09], [-6.2, 4.96, 11.89], [-6.2, 3.07, 11.89], [-7.75, 2.48, 12.78], [-7.75, 0.58, 12.78], [-7.75, 4.96, 14.57], [-7.75, 3.07, 14.57], [-9.3, 2.48, 15.47], [-9.3, 0.58, 15.47], [-6.2, 4.96, 17.26], [-6.2, 3.07, 17.26], [-7.75, 2.48, 18.15], [-7.75, 0.58, 18.15], [-7.78, 4.96, 19.93], [-7.75, 3.07, 19.96], [-0.0, 2.46, 20.86], [-9.3, 0.57, 20.85], [-6.21, 0.03, 22.47], [-6.19, 3.07, 22.73], [-7.77, 2.33, 23.51], [-7.68, 0.51, 23.47], [-4.75, 1.15, 44.67], [-6.39, 0.31, 44.33], [-7.7, 2.88, 44.35], [-4.74, 3.01, 44.36], [-7.85, 1.2, 43.54], [-6.23, 3.72, 42.97], [-4.49, 4.45, 42.07], [-6.48, 1.95, 42.03], [-7.82, 4.71, 42.04], [-4.75, 1.25, 41.18], [-7.76, 1.21, 40.53], [-4.6, 2.8, 39.74], [-3.27, 0.42, 39.72], [-6.16, 0.52, 39.74], [-6.24, 3.7, 38.79], [-4.67, 1.25, 38.33], [-6.31, 2.16, 37.37], [-7.64, 4.54, 37.4], [-4.74, 4.44, 37.37], [-7.81, 1.26, 36.59], [-6.18, 3.7, 35.89], [-6.47, 0.52, 35.07], [-4.45, 3.0, 35.09], [-7.78, 2.72, 35.08], [-4.73, 1.21, 34.27], [-7.75, 1.26, 33.57], [-4.61, 4.65, 32.79], [-3.27, 2.06, 32.76], [-6.16, 1.95, 32.78], [-6.24, 3.74, 31.83], [-4.67, 1.22, 31.37], [-6.3, 0.31, 30.41], [-7.64, 2.9, 30.44], [-4.74, 3.01, 30.42], [-7.79, 1.19, 29.63], [-6.19, 3.72, 28.99], [-4.46, 4.27, 28.12], [-6.48, 2.0, 28.11], [-7.74, 4.74, 28.24], [-4.73, 1.09, 27.36], [-7.7, 1.31, 26.57], [-4.61, 2.89, 25.35], [-3.27, 0.3, 26.04], [-6.15, 0.42, 26.2], [-6.14, 4.22, 24.77], [-0.1, 3.64, 44.67], [-1.74, 2.8, 44.33], [-3.05, 0.39, 44.35], [-0.09, 0.52, 44.36], [-3.2, 3.69, 43.54], [-1.58, 1.23, 42.97], [-9.14, 1.97, 42.07], [-1.82, 4.44, 42.03], [-3.17, 2.23, 42.04], [-0.1, 3.74, 41.18], [-3.1, 3.7, 40.53], [-9.26, 0.31, 39.74], [-7.92, 2.9, 39.72], [-1.51, 3.0, 39.74], [-1.59, 1.22, 38.79], [-0.02, 3.74, 38.33], [-1.66, 4.65, 37.37], [-2.99, 2.06, 37.4], [-0.09, 1.96, 37.37], [-3.15, 3.75, 36.59], [-1.53, 1.22, 35.89], [-1.82, 3.01, 35.07], [-9.1, 0.52, 35.09], [-3.12, 0.24, 35.08], [-0.07, 3.7, 34.27], [-3.1, 3.75, 33.57], [-9.26, 2.16, 32.79], [-7.92, 4.54, 32.76], [-1.51, 4.44, 32.78], [-1.59, 1.26, 31.83], [-0.02, 3.7, 31.37], [-1.65, 2.8, 30.41], [-2.99, 0.42, 30.44], [-0.09, 0.52, 30.42], [-3.15, 3.71, 29.6], [-1.51, 1.25, 28.93], [-9.09, 2.01, 28.07], [-1.82, 4.38, 28.1], [-3.12, 2.17, 28.03], [-0.02, 3.86, 27.54], [-3.2, 3.51, 26.49], [-9.13, 0.22, 26.1], [-7.64, 2.77, 25.32], [-1.76, 2.83, 25.37], [-1.51, 0.76, 25.42]], "largest_force_eV_per_A": 0.075}, "run_times": ["structure search with the learned potential PET-MAD and D3 (174 atoms): 373 s on 16 vCPUs (AMD EPYC).", "r²SCAN+rVV10 potentials and edges of a bulk crystal in our DFT code, 2 runs (4 to 30 atoms): 4 to 8 s each on 16 vCPUs (AMD EPYC).", "HSE06 band edges of a bulk crystal in our DFT code (4 atoms): 8 s on 16 vCPUs (Intel Xeon).", "HSE06 band edges of a bulk crystal in our DFT code (30 atoms): 11 s on 60 vCPUs (AMD EPYC).", "r²SCAN+rVV10 relaxation of a slab in our DFT code, 3 runs (84 to 174 atoms): 37 to 419 s each on 16 vCPUs (AMD EPYC, Intel Xeon).", "r²SCAN+rVV10 single point of a slab in our DFT code, 3 runs (84 to 174 atoms): 23 to 69 s each on 16 vCPUs (AMD EPYC, Intel Xeon)."]}